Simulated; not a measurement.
{"material": "P2₁/c La₂Si₂O₇(001) on P4₂/mnm MnO₂(101)", "family": "junctions of semiconductors and insulators", "design": {"substrate": "MnO2", "film": "La2Si2O7", "fit": 1}, "method": "One abrupt interface between two stoichiometric slabs in vacuum, at 0 K, with the film strained to the substrate. Indices are on the axes of each space group's standard setting. Each crystal was relaxed beforehand in r²SCAN+rVV10 in VASP. The learned potential PET-MAD ranked its faces and endings, and with D3 chose the arrangement, and but for magnetic metals and some other magnets set the film's thinning and inner displacements and each slab's far face, which DFT holds as they are. r²SCAN+rVV10 in our DFT code (PAW, 480 eV, dipole correction) relaxed up to 6 Å on each side of the interface, and the same atoms of each slab alone, for up to three pairs of endings. The values are those of the pair with the highest work of separation less the cost of its two cuts, which is the potential's less what the bare slabs gain in DFT. Band edges are those of the unstrained bulk crystals in HSE06, plus any spin–orbit shift from r²SCAN in VASP, lined up by the atoms' potentials in each slab's middle, and followed to the interface along any field there.", "check_against_measurements": {"summary": "The valence offsets were compared with published measurements on 103 pairs, whatever face was measured, and the conduction offsets on 40, many of them derived from measured gaps. They were 0.91 and 0.93 eV off (root mean square). Half of the valence offsets were within 0.38 eV, but 19 missed by over 1 eV, and the worst by 3.9 eV. Sorted afterwards, those with a face that is said to be made neutral by a partly filled plane, or with a warning of a field, did no better than predicting no change, and those with a gap of over 6 eV were about 1.2 eV off. The work and the dipole are unchecked. About a fifth of the library was added after this comparison: most of its magnets, ordered alloys and semimetals, every crystal of over 24 atoms, and those with Pr, Nd or a noble gas.", "properties": {"valence offset": {"bar": "missed, with a mean error in a change of 0.92 eV, against a bar of 0.35 and 1.76 for predicting no change", "least_change_taken_as_resolved": "0.95 eV"}, "conduction offset": {"bar": "missed, with a mean error in a change of 0.70 eV, against a bar of 0.35 and 1.42 for predicting no change", "least_change_taken_as_resolved": "0.95 eV"}}}, "warnings": ["HSE06 can miss a magnet's gap by over 1 eV. It makes those of iron(III)'s and chromium(III)'s oxides too wide, and those of manganese(II)'s compounds too narrow.", "Only those faces of La₂Si₂O₇ that have small cells were tried, so it may have one of lower energy.", "Nothing tests how far the two crystals would react in time, or whether this interface could be grown. Other faces, endings or oxygen contents can give very different values."], "caution": "Some of these results are doubtful; see the notes after them.", "substrate": {"formula": "MnO2", "space_group": "P4_2/mnm", "lattice_lengths_A": [4.381, 4.381, 2.862], "face": "(101)", "cells_in_the_ending": 1, "outer_planes_before_relaxing": "O₂, Mn₂ at 0.7 Å, O₂ at 1.5 Å, O₂ at 2.4 Å", "on_the_relaxed_bare_face": "each element's outermost atom lies at a depth of 0.0 Å for O and 0.8 Å for Mn", "space_group_note": "The group is that without the spins. The cell was relaxed in a magnetic order of lower symmetry.", "hse06_gap_eV": 1.77, "r2scan_rvv10_gap_without_spin_orbit_coupling_eV": 0.38, "spin_orbit_coupling_included": false, "bare_ionisation_energy_eV": 7.89, "bare_electron_affinity_eV": 6.12}, "film": {"formula": "La2Si2O7", "space_group": "P2_1/c", "lattice_lengths_A": [5.424, 8.746, 14.177], "face": "(001)", "cells_in_the_ending": 1, "outer_planes_before_relaxing": "LaO₂, SiO at 0.9 Å, LaO₂ at 2.1 Å, O₂ at 2.4 Å", "on_the_relaxed_bare_face": "each element's outermost atom lies at a depth of 0.0 Å for O, 0.9 Å for La and 1.1 Å for Si", "note": "The lattice lengths are the unstrained crystal's, and the bare levels the strained film's.", "hse06_gap_eV": 6.95, "r2scan_rvv10_gap_without_spin_orbit_coupling_eV": 5.57, "spin_orbit_coupling_included": true, "bare_ionisation_energy_eV": 7.23, "bare_electron_affinity_eV": 0.28}, "fit": "1 cell of La₂Si₂O₇(001) on 2 of MnO₂(101), with [100] along [10-1], in 45.8 Å² and 174 atoms; the film is strained by +0.2% and −3.5% in the plane and +1.2% along its normal", "values": {"valence_offset_eV": -0.34, "conduction_offset_eV": 4.83, "work_of_separation_J_per_m2": 1.56, "shortest_distance_across_A": 1.86, "interface_dipole_eV": -1.01, "alignment": "straddling (type I), with the lower conduction edge in MnO₂ and the higher valence edge in MnO₂"}, "standard_errors": {}, "definitions": {"valence_offset_eV": "The film's valence edge less the substrate's.", "conduction_offset_eV": "The film's conduction edge less the substrate's.", "work_of_separation_J_per_m2": "The energy to part the interface into two relaxed slabs, with the film still strained.", "shortest_distance_across_A": "The shortest distance between an atom of the substrate and one of the film.", "interface_dipole_eV": "How far joining raises the film's levels against the substrate's, from where a common vacuum level puts them."}, "search": ["the learned potential PET-MAD, with D3's dispersion, relaxed 32 placings of 2 pairs of endings, and has a work of separation of 1.80 J/m² for this one", "MnO₂ ends, before relaxing and in one cell of its face, in O₂, Mn₂ at 0.7 Å, O₂ at 1.5 Å, O₂ at 2.4 Å", "La₂Si₂O₇ ends, before relaxing and in one cell of its face, in LaO₂, SiO at 0.9 Å, LaO₂ at 2.1 Å, O₂ at 2.4 Å", "the potential has no spin, and was given Ge in place of Mn"], "other_endings": ["in the same DFT with La₂Si₂O₇ ending in LaO, O at 0.4 Å, SiO at 1.2 Å, LaO₂ at 2.4 Å, which ranks 0.31 J/m² behind: valence offset −0.95 eV, conduction offset +4.22 eV, dipole −2.50 eV and work of separation 1.45 J/m², with a bare ionisation energy of 6.35 eV for La₂Si₂O₇ and O–Mn nearest across (its joined cell's furthest atom, of O, moved 1.12 Å)"], "bonding": "shortest distance across 1.86 Å (O–Mn, the film's atom first); contacts within 1.17 times their covalent radii and 0.7 Å of both atoms' shortest: O–Mn 4.4 per nm² at 1.86–1.88 Å, La–O 6.5 per nm² at 2.27–2.92 Å", "magnetism": ["bulk MnO₂ is antiferromagnetic, with 2.7 µB on Mn, which came lowest from 7 collinear starts in VASP's r²SCAN before it was relaxed, by 5 meV for each magnetic atom; longer and non-collinear orders weren't tried, and the real crystal's may differ", "in our DFT code's spheres, which differ from VASP's, its magnetic atoms nearest the interface have 2.2 to 2.3 µB on Mn, against 2.2 µB on Mn at the bare face; inside the slab they have 2.4 µB on Mn", "MnO₂'s cells are counted as magnetic ones, and its slab's moments needn't cancel", "with spins started as in the bulk, the joined cell has 0.0 µB, and its parts 0.0"], "moments_of_the_structures_atoms_bohr_magnetons": [-0.03, 0.03, 2.21, -2.21, -0.1, 0.1, -0.01, 0.01, 2.4, -2.39, -0.03, 0.03, -0.06, 0.06, 2.39, -2.39, -0.05, 0.05, -0.04, 0.04, 2.4, -2.4, -0.05, 0.05, -0.05, 0.05, 2.4, -2.4, -0.05, 0.05, -0.05, 0.05, 2.39, -2.39, -0.05, 0.05, -0.05, 0.05, 2.39, -2.38, -0.05, 0.05, -0.06, 0.06, 2.41, -2.39, -0.05, 0.03, -0.02, 0.03, 2.26, -2.24, -0.02, 0.03, -0.03, 0.03, 2.21, -2.21, -0.1, 0.1, -0.01, 0.01, 2.4, -2.39, -0.03, 0.03, -0.06, 0.06, 2.39, -2.39, -0.05, 0.05, -0.05, 0.04, 2.4, -2.4, -0.05, 0.05, -0.05, 0.05, 2.4, -2.4, -0.05, 0.05, -0.05, 0.05, 2.39, -2.39, -0.05, 0.05, -0.05, 0.05, 2.38, -2.4, -0.05, 0.05, -0.05, 0.04, 2.37, -2.34, -0.04, 0.02, -0.0, 0.05, 2.2, -2.26, -0.01, 0.03, -0.0, -0.0, 0.0, -0.0, -0.0, -0.0, 0.0, -0.0, -0.0, -0.0, 0.0, -0.0, -0.0, -0.0, -0.0, 0.0, -0.0, -0.0, 0.0, 0.0, -0.0, -0.0, -0.0, -0.0, -0.0, -0.0, -0.0, -0.0, 0.0, 0.0, -0.0, 0.0, -0.0, 0.0, 0.0, -0.0, 0.0, 0.0, 0.0, -0.0, 0.0, 0.0, -0.0, 0.0, 0.0, -0.0, -0.0, 0.0, -0.0, 0.0, -0.0, 0.0, -0.0, -0.0, 0.0, 0.0, 0.0, -0.0, 0.0, -0.0, 0.0, -0.0, -0.0, -0.0, -0.01, 0.04], "structure": {"cell_A": [[0.0, 5.233, 0.0], [-8.762, 0.0, 0.0], [0.0, 0.0, 56.0]], "symbols": "O O Mn Mn O O O O Mn Mn O O O O Mn Mn O O O O Mn Mn O O O O Mn Mn O O O O Mn Mn O O O O Mn Mn O O O O Mn Mn O O O O Mn Mn O O O O Mn Mn O O O O Mn Mn O O O O Mn Mn O O O O Mn Mn O O O O Mn Mn O O O O Mn Mn O O O O Mn Mn O O O O Mn Mn O O O O Mn Mn O O O O La Si O O La O O O Si Si O O O La O O Si La O O O O La Si O O La O O O Si Si O O O La O O Si La O O O O La Si O O La O O O Si Si O O O La O O Si La O O", "substrate_atoms": 108, "positions_from_the_learned_potential_A": [[-1.44, 0.72, 6.9], [-0.75, 3.34, 6.9], [-4.7, 1.87, 7.75], [-1.88, 4.49, 7.76], [-2.99, 3.19, 8.43], [-3.58, 0.57, 8.43], [-1.3, 4.58, 9.48], [-0.89, 1.97, 9.47], [-4.34, 0.49, 10.16], [-2.23, 3.1, 10.16], [-3.06, 1.61, 10.91], [-3.51, 4.23, 10.91], [-1.34, 3.03, 11.83], [-0.85, 0.42, 11.83], [-4.38, 4.16, 12.58], [-2.19, 1.54, 12.58], [-3.05, 0.04, 13.31], [-3.52, 2.66, 13.31], [-1.33, 1.48, 14.25], [-0.86, 4.1, 14.25], [-4.38, 2.6, 14.97], [-2.19, 5.21, 14.97], [-3.05, 3.71, 15.7], [-3.52, 1.1, 15.7], [-1.33, 5.15, 16.64], [-0.86, 2.53, 16.64], [-4.38, 1.03, 17.37], [-2.19, 3.65, 17.37], [-3.05, 2.15, 18.1], [-3.52, 4.76, 18.1], [-1.33, 3.58, 19.04], [-0.86, 0.96, 19.04], [-4.38, 4.7, 19.77], [-2.19, 2.08, 19.77], [-3.05, 0.58, 20.5], [-3.52, 3.2, 20.5], [-1.33, 2.02, 21.43], [-0.86, 4.63, 21.43], [-4.38, 3.13, 22.16], [-2.19, 0.52, 22.16], [-3.06, 4.27, 22.92], [-3.52, 1.66, 22.93], [-1.34, 0.46, 23.84], [-0.87, 3.08, 23.83], [-4.38, 1.57, 24.61], [-2.21, 4.21, 24.57], [-3.01, 2.71, 25.37], [-3.53, 0.1, 25.34], [-1.23, 4.16, 26.19], [-0.86, 1.47, 26.26], [-4.57, 5.16, 26.94], [-2.06, 2.75, 26.99], [-2.16, 2.04, 28.57], [-3.3, 4.1, 27.61], [-5.82, 0.72, 6.9], [-5.14, 3.34, 6.9], [-0.32, 1.87, 7.75], [-6.26, 4.49, 7.76], [-7.37, 3.19, 8.43], [-7.96, 0.57, 8.43], [-5.68, 4.58, 9.48], [-5.27, 1.97, 9.47], [-8.72, 0.49, 10.16], [-6.61, 3.1, 10.16], [-7.44, 1.61, 10.91], [-7.89, 4.23, 10.91], [-5.72, 3.03, 11.83], [-5.23, 0.42, 11.83], [-0.0, 4.16, 12.58], [-6.57, 1.54, 12.58], [-7.43, 0.04, 13.31], [-7.9, 2.66, 13.31], [-5.71, 1.48, 14.25], [-5.24, 4.1, 14.25], [-0.0, 2.6, 14.97], [-6.57, 5.21, 14.97], [-7.43, 3.71, 15.7], [-7.9, 1.1, 15.7], [-5.71, 5.15, 16.64], [-5.24, 2.53, 16.64], [-0.0, 1.03, 17.37], [-6.57, 3.65, 17.37], [-7.43, 2.15, 18.1], [-7.9, 4.76, 18.1], [-5.71, 3.58, 19.04], [-5.24, 0.96, 19.04], [-0.0, 4.7, 19.77], [-6.57, 2.08, 19.77], [-7.43, 0.58, 20.5], [-7.9, 3.2, 20.5], [-5.71, 2.02, 21.43], [-5.24, 4.63, 21.43], [-0.0, 3.13, 22.16], [-6.57, 0.52, 22.16], [-7.41, 4.24, 22.89], [-7.91, 1.64, 22.91], [-5.7, 0.43, 23.85], [-5.22, 3.06, 23.87], [-0.02, 1.59, 24.55], [-6.57, 4.14, 24.54], [-7.46, 2.69, 25.33], [-7.86, 0.1, 25.22], [-5.83, 4.07, 26.3], [-5.17, 1.54, 26.35], [-8.58, 5.2, 26.87], [-6.84, 2.68, 27.14], [-7.53, 1.12, 27.76], [-8.12, 3.79, 27.8], [-6.54, 0.43, 47.88], [-7.3, 3.4, 49.1], [-8.27, 1.59, 48.17], [-6.35, 4.06, 47.96], [-4.82, 3.64, 47.88], [-3.62, 1.04, 46.62], [-3.07, 3.89, 46.61], [-0.49, 0.0, 46.52], [-7.14, 3.42, 46.58], [-0.83, 2.69, 46.4], [-8.57, 3.89, 45.93], [-3.95, 1.19, 45.07], [-3.26, 2.56, 44.54], [-5.51, 1.09, 44.6], [-3.09, 5.21, 44.37], [-0.9, 1.22, 44.31], [-8.58, 4.01, 44.33], [-7.71, 1.51, 43.12], [-6.13, 1.25, 43.1], [-3.51, 3.82, 42.41], [-5.5, 2.49, 42.28], [-5.84, 5.16, 42.21], [-1.46, 2.44, 42.12], [-1.14, 5.12, 42.08], [-7.88, 3.78, 41.93], [-1.75, 1.11, 41.23], [-3.32, 0.78, 41.18], [-4.2, 3.49, 40.06], [-5.26, 1.16, 40.04], [-7.47, 2.45, 39.89], [-1.14, 1.25, 39.73], [-7.59, 5.13, 39.7], [-8.36, 1.24, 39.22], [-4.07, 3.69, 38.47], [-4.85, 5.03, 38.0], [-2.53, 3.69, 37.96], [-4.96, 2.48, 37.81], [-7.17, 3.76, 37.66], [-8.23, 1.44, 37.63], [-0.35, 4.16, 36.52], [-1.92, 3.82, 36.46], [-4.55, 1.15, 35.76], [-2.53, 5.05, 35.61], [-2.2, 2.49, 35.58], [-6.59, 5.01, 35.49], [-6.93, 2.45, 35.41], [-0.16, 1.1, 35.28], [-6.3, 3.68, 34.57], [-4.72, 3.37, 34.59], [-4.16, 0.73, 33.36], [-2.7, 3.81, 33.46], [-0.5, 5.07, 33.11], [-6.9, 3.81, 33.06], [-0.46, 2.49, 33.35], [-8.47, 3.73, 32.59], [-3.89, 1.04, 31.82], [-2.88, 2.3, 31.65], [-5.07, 1.45, 30.78], [-3.01, 5.03, 31.24], [-0.69, 1.21, 30.9], [-0.04, 3.5, 31.04], [-7.41, 0.66, 30.32], [-6.16, 1.12, 29.48], [-3.87, 3.43, 29.72], [-5.93, 2.6, 28.75], [-5.18, 0.07, 28.67]], "relaxed_positions_A": [[-1.44, 0.72, 6.9], [-0.75, 3.34, 6.9], [-4.7, 1.87, 7.75], [-1.88, 4.49, 7.76], [-2.99, 3.19, 8.43], [-3.58, 0.57, 8.43], [-1.3, 4.58, 9.48], [-0.89, 1.97, 9.47], [-4.34, 0.49, 10.16], [-2.23, 3.1, 10.16], [-3.06, 1.61, 10.91], [-3.51, 4.23, 10.91], [-1.34, 3.03, 11.83], [-0.85, 0.42, 11.83], [-4.38, 4.16, 12.58], [-2.19, 1.54, 12.58], [-3.05, 0.04, 13.31], [-3.52, 2.66, 13.31], [-1.33, 1.48, 14.25], [-0.86, 4.1, 14.25], [-4.38, 2.6, 14.97], [-2.19, 5.21, 14.97], [-3.05, 3.71, 15.7], [-3.52, 1.1, 15.7], [-1.33, 5.15, 16.64], [-0.86, 2.53, 16.64], [-4.38, 1.03, 17.37], [-2.19, 3.65, 17.37], [-3.05, 2.15, 18.1], [-3.52, 4.76, 18.1], [-1.33, 3.58, 19.04], [-0.86, 0.96, 19.04], [-4.38, 4.7, 19.77], [-2.19, 2.08, 19.77], [-3.05, 0.58, 20.5], [-3.52, 3.2, 20.5], [-1.33, 2.02, 21.43], [-0.86, 4.63, 21.43], [-4.38, 3.13, 22.16], [-2.19, 0.52, 22.16], [-3.06, 4.26, 22.89], [-3.53, 1.64, 22.9], [-1.35, 0.46, 23.82], [-0.87, 3.08, 23.81], [-4.38, 1.59, 24.59], [-2.2, 4.2, 24.55], [-3.03, 2.7, 25.29], [-3.51, 0.11, 25.33], [-1.27, 4.12, 26.16], [-0.86, 1.48, 26.21], [-4.52, 5.15, 26.89], [-2.1, 2.69, 26.94], [-2.08, 2.0, 28.54], [-3.35, 3.93, 27.54], [-5.82, 0.72, 6.9], [-5.14, 3.34, 6.9], [-0.32, 1.87, 7.75], [-6.26, 4.49, 7.76], [-7.37, 3.19, 8.43], [-7.96, 0.57, 8.43], [-5.68, 4.58, 9.48], [-5.27, 1.97, 9.47], [-8.72, 0.49, 10.16], [-6.61, 3.1, 10.16], [-7.44, 1.61, 10.91], [-7.89, 4.23, 10.91], [-5.72, 3.03, 11.83], [-5.23, 0.42, 11.83], [0.0, 4.16, 12.58], [-6.57, 1.54, 12.58], [-7.43, 0.04, 13.31], [-7.9, 2.66, 13.31], [-5.71, 1.48, 14.25], [-5.24, 4.1, 14.25], [0.0, 2.6, 14.97], [-6.57, 5.21, 14.97], [-7.43, 3.71, 15.7], [-7.9, 1.1, 15.7], [-5.71, 5.15, 16.64], [-5.24, 2.53, 16.64], [0.0, 1.03, 17.37], [-6.57, 3.65, 17.37], [-7.43, 2.15, 18.1], [-7.9, 4.76, 18.1], [-5.71, 3.58, 19.04], [-5.24, 0.96, 19.04], [0.0, 4.7, 19.77], [-6.57, 2.08, 19.77], [-7.43, 0.58, 20.5], [-7.9, 3.2, 20.5], [-5.71, 2.02, 21.43], [-5.24, 4.63, 21.43], [0.0, 3.13, 22.16], [-6.57, 0.52, 22.16], [-7.42, 4.24, 22.89], [-7.91, 1.64, 22.89], [-5.71, 0.45, 23.85], [-5.23, 3.07, 23.83], [-0.03, 1.6, 24.56], [-6.56, 4.15, 24.53], [-7.44, 2.68, 25.28], [-7.89, 0.08, 25.22], [-5.77, 4.1, 26.24], [-5.2, 1.55, 26.31], [-8.61, 5.19, 26.84], [-6.73, 2.61, 27.05], [-7.49, 1.1, 27.65], [-7.99, 3.77, 27.64], [-6.55, 0.43, 47.9], [-7.31, 3.4, 49.12], [-8.28, 1.59, 48.19], [-6.36, 4.06, 47.98], [-4.83, 3.63, 47.9], [-3.63, 1.04, 46.64], [-3.07, 3.89, 46.63], [-0.49, 0.0, 46.54], [-7.15, 3.42, 46.6], [-0.84, 2.69, 46.42], [-8.57, 3.89, 45.95], [-3.96, 1.19, 45.09], [-3.27, 2.56, 44.56], [-5.51, 1.09, 44.62], [-3.1, 5.21, 44.39], [-0.91, 1.22, 44.33], [-8.59, 4.01, 44.34], [-7.71, 1.5, 43.14], [-6.13, 1.25, 43.12], [-3.52, 3.82, 42.43], [-5.5, 2.48, 42.3], [-5.85, 5.15, 42.23], [-1.47, 2.44, 42.14], [-1.14, 5.11, 42.1], [-7.89, 3.78, 41.95], [-1.76, 1.11, 41.25], [-3.33, 0.78, 41.2], [-4.21, 3.49, 40.08], [-5.27, 1.16, 40.06], [-7.48, 2.45, 39.91], [-1.14, 1.25, 39.75], [-7.6, 5.12, 39.71], [-8.36, 1.24, 39.24], [-4.08, 3.69, 38.49], [-4.85, 5.03, 38.02], [-2.54, 3.68, 37.98], [-4.96, 2.48, 37.83], [-7.17, 3.76, 37.68], [-8.23, 1.44, 37.65], [-0.36, 4.15, 36.54], [-1.93, 3.82, 36.48], [-4.56, 1.14, 35.78], [-2.54, 5.05, 35.63], [-2.21, 2.49, 35.59], [-6.6, 5.01, 35.51], [-6.94, 2.44, 35.43], [-0.16, 1.1, 35.3], [-6.31, 3.68, 34.6], [-4.73, 3.37, 34.58], [-4.14, 0.72, 33.35], [-2.71, 3.8, 33.48], [-0.52, 5.05, 33.11], [-6.92, 3.81, 33.08], [-0.47, 2.46, 33.31], [-8.48, 3.72, 32.59], [-3.88, 1.03, 31.81], [-2.89, 2.31, 31.62], [-5.09, 1.43, 30.8], [-3.01, 5.02, 31.2], [-0.67, 1.21, 30.97], [-0.02, 3.5, 31.03], [-7.43, 0.63, 30.21], [-6.13, 1.1, 29.48], [-3.86, 3.41, 29.68], [-5.93, 2.57, 28.74], [-5.14, 0.07, 28.64]], "largest_force_eV_per_A": 0.069}, "notes_on_the_results": {"warnings": ["The joined cell has rearranged, moving an atom of O in MnO₂ by 1.6 Å, and another search could end elsewhere.", "The crystals have begun to react or mix, and the values include that. These atoms have lost at least half of their shortest bonds to their own crystal, and are bonded to the other: 1 O of MnO₂ (from Mn to La)."]}, "run_times": ["structure search with the learned potential PET-MAD and D3 (174 atoms): 594 s on 16 vCPUs (AMD EPYC).", "r²SCAN+rVV10 potentials and edges of a bulk crystal in our DFT code, 2 runs (6 to 44 atoms): 7 to 11 s each on 16 vCPUs (AMD EPYC).", "HSE06 band edges of a bulk crystal in our DFT code (6 atoms): 12 s on 16 vCPUs (AMD EPYC).", "HSE06 band edges of a bulk crystal in our DFT code (44 atoms): 19 s on 60 vCPUs (AMD EPYC).", "r²SCAN+rVV10 relaxation of a slab in our DFT code, 5 runs (66 to 174 atoms): 100 to 2,145 s each on 16 vCPUs (Intel Xeon).", "r²SCAN+rVV10 single point of a slab in our DFT code, 2 runs (174 atoms): 224 to 312 s each on 60 vCPUs (AMD EPYC, Intel Xeon).", "r²SCAN+rVV10 single point of a slab in our DFT code, 3 runs (66 to 108 atoms): 44 to 240 s each on 16 vCPUs (Intel Xeon)."]}